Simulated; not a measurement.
{"formula": "SrAl2(SeO3)4", "space_group": "P-1", "property": "band gap", "method": {"name": "HSE06, without phonons or spin–orbit coupling, but for the values that name the coupling", "program": "dft", "known_error": "In our tests on crystals other than halides to which it gave 4 to 6 eV, HSE06 missed 14 measured band gaps by 0.4 eV on average, nearly always too narrow, and 28 edges of absorption by as much, either way."}, "notes": ["HSE06's band edges were sought on its k-mesh, at points where the ground state's bands lie at or near their edges, and where its own levels pointed to a narrower gap. So a place that symmetry doesn't fix is usually taken from those bands, and is only rough.", "Coordinates of k are in the reciprocal axes of the conventional cell."], "structure": {"cell": {"a": 5.09, "b": 6.76, "c": 14.757, "alpha": 86.27, "beta": 89.43, "gamma": 84.67}, "sites": [["Sr", "2i", 0.0736, 0.0087, 0.2511], ["Al", "1a", 0, 0, 0], ["Al", "1b", 0, 0, 0.5], ["Al", "2i", 0.4661, 0.4981, 0.2489], ["Se", "2i", 0.0304, 0.5566, 0.6219], ["Se", "2i", 0.0368, 0.4441, 0.8798], ["Se", "2i", 0.4627, 0.2024, 0.5828], ["Se", "2i", 0.4863, 0.2005, 0.0809], ["O", "2i", 0.0036, 0.2738, 0.9668], ["O", "2i", 0.0639, 0.7227, 0.5331], ["O", "2i", 0.134, 0.6468, 0.2068], ["O", "2i", 0.2037, 0.0622, 0.6003], ["O", "2i", 0.2044, 0.6474, 0.7076], ["O", "2i", 0.2139, 0.9281, 0.897], ["O", "2i", 0.2863, 0.3812, 0.3471], ["O", "2i", 0.2872, 0.9828, 0.4192], ["O", "2i", 0.293, 0.008, 0.078], ["O", "2i", 0.359, 0.3923, 0.8517], ["O", "2i", 0.4021, 0.2612, 0.1894], ["O", "2i", 0.4997, 0.7415, 0.3072]], "relaxed_in": "r²SCAN", "starting_structure": "a guess, made by putting other elements into another crystal's structure, and relaxing or resizing it with learned potentials"}, "values": {"band_gap_eV": 5.66, "gap_type": "indirect", "valence_top_at": "zone-boundary point k = (0, 0.5, 0)", "conduction_bottom_at": "near k = (0.22, −0.28, 0.24)", "least_direct_gap_eV": 5.73, "least_direct_gap_at": "near k = (−0.21, 0.4, 0.46)", "band_gap_with_spin_orbit_eV": 5.65}, "ground_state": {"method": "r²SCAN", "program": "dft", "energy_above_hull_meV_per_atom": 0, "band_gap_eV": 4.65, "magnetic_order": "none"}, "notes_on_the_results": {"notes": ["The gap with spin–orbit coupling is HSE06's, less the 0.01 eV that the coupling takes from the gap in r²SCAN on this structure."]}, "run_times": {"this_property": ["HSE06 single point with band energies (38 atoms, 12 k-points, bands at 8 k-points): 55 s on 16 vCPUs (AMD EPYC).", "r²SCAN+SOC single point with band energies (38 atoms, 24 k-points, with a search for the band edges over many further k-points): 47 s on 16 vCPUs (AMD EPYC).", "Together these used 27 vCPU-minutes.", "Of these, the runs added for a study of the band edges with spin–orbit coupling (methods run: r²SCAN+SOC) used 13 vCPU-minutes.", "A calculation may also rest on runs that weren't added for it."]}}